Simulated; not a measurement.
{"material": "P-3m1 GeSb₄Te₇(0001) on P4₂/mnm MgF₂(100)", "family": "junctions of semiconductors and insulators", "design": {"substrate": "MgF2", "film": "GeSb4Te7", "fit": 1}, "method": "Our DFT code. r²SCAN+rVV10 with PAW at 480 eV and a dipole correction, on two stoichiometric slabs that meet at one interface, in vacuum. A metal's slab is about 12 Å thick, and another's about 18 to 22 Å, or less in the densest crystals. The learned potential PET-MAD, with D3, thins the strained film, relaxes each slab's far face, and searches the placings of a few stored endings. It moves a magnetic metal, and some other magnets, only as a whole, and those thin as a usual metal does. For up to three pairs of endings, DFT then relaxes up to 6 Å on each side of the interface, with the rest of the film rigid, and the same atoms of each slab alone. The values are those of the pair with the highest work of separation less the cost of its two cuts, which is the potential's less what the bare slabs gain in DFT. Band edges are the unstrained bulk crystals' in HSE06, plus spin–orbit shifts from r²SCAN in VASP where an element is as heavy as Cu (in a magnet, only with Se, Br, Te or I). They are lined up by the atoms' potentials in each slab's middle, and followed to the interface along any field there. Where a metal's carriers enter r²SCAN's own bands, they are read just behind the relaxed atoms. The crystals were relaxed once beforehand in VASP's r²SCAN+rVV10, and PET-MAD ranked their faces.", "check_against_measurements": {"summary": "The valence offsets were compared with published measurements on 103 pairs, whatever face was measured, and the conduction offsets on 40, many of them derived from measured gaps. They were 0.91 and 0.93 eV off (root mean square). Half of the valence offsets were within 0.38 eV, but 19 missed by over 1 eV, and the worst by 3.9 eV. Sorted afterwards, those with a face that is said to be made neutral by a partly filled plane, or with a warning of a field, did no better than predicting no change, and those with a gap of over 6 eV were about 1.2 eV off. The work and the dipole are unchecked. About a fifth of the library was added after this comparison: most of its magnets, ordered alloys and semimetals, every crystal of over 24 atoms, and those with Pr, Nd or a noble gas.", "properties": {"valence offset": {"bar": "missed, with a mean error in a change of 0.92 eV, against a bar of 0.35 and 1.76 for predicting no change", "least_change_taken_as_resolved": "0.95 eV"}, "conduction offset": {"bar": "missed, with a mean error in a change of 0.70 eV, against a bar of 0.35 and 1.42 for predicting no change", "least_change_taken_as_resolved": "0.95 eV"}}}, "no_result": "The band edges of bulk GeSb₄Te₇ couldn't be calculated, so no DFT was run on the interface. The electrons did not reach self-consistency.", "run_times": ["structure search with the learned potential PET-MAD and D3 (276 atoms): 416 s on 16 vCPUs (Intel Xeon).", "r²SCAN+rVV10 potentials and edges of a bulk crystal in our DFT code, 2 runs (6 to 12 atoms): 3 to 17 s each on 16 vCPUs (AMD EPYC).", "HSE06 band edges of a bulk crystal in our DFT code, 2 runs (6 to 12 atoms): 5 to 36 s each on 16 vCPUs (AMD EPYC, Intel Xeon).", "a step, with no result: 393 s on 16 vCPUs (AMD EPYC)."]}